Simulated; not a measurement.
{"material": "I4/mmm Na₂HgO₂(001) on I-42d AgInTe₂(001)", "family": "junctions of semiconductors and insulators", "design": {"substrate": "AgInTe2", "film": "Na2HgO2", "fit": 1}, "method": "One abrupt interface between two stoichiometric slabs in vacuum, at 0 K, with the film strained to the substrate. Indices are on the axes of each space group's standard setting. Each crystal was relaxed beforehand in r²SCAN+rVV10 in VASP. The learned potential PET-MAD ranked its faces and endings, and with D3 chose the arrangement, and but for magnetic metals and some other magnets set the film's thinning and inner displacements and each slab's far face, which DFT holds as they are. r²SCAN+rVV10 in our DFT code (PAW, 480 eV, dipole correction) relaxed up to 6 Å on each side of the interface, and the same atoms of each slab alone, for up to three pairs of endings. The values are those of the pair with the highest work of separation less the cost of its two cuts, which is the potential's less what the bare slabs gain in DFT. Band edges are those of the unstrained bulk crystals in HSE06, plus any spin–orbit shift from r²SCAN in VASP, lined up by the atoms' potentials in each slab's middle, and followed to the interface along any field there.", "check_against_measurements": {"summary": "The valence offsets were compared with published measurements on 103 pairs, whatever face was measured, and the conduction offsets on 40, many of them derived from measured gaps. They were 0.91 and 0.93 eV off (root mean square). Half of the valence offsets were within 0.38 eV, but 19 missed by over 1 eV, and the worst by 3.9 eV. Sorted afterwards, those with a face that is said to be made neutral by a partly filled plane, or with a warning of a field, did no better than predicting no change, and those with a gap of over 6 eV were about 1.2 eV off. The work and the dipole are unchecked. About a fifth of the library was added after this comparison: most of its magnets, ordered alloys and semimetals, every crystal of over 24 atoms, and those with Pr, Nd or a noble gas.", "properties": {"valence offset": {"bar": "missed, with a mean error in a change of 0.92 eV, against a bar of 0.35 and 1.76 for predicting no change", "least_change_taken_as_resolved": "0.95 eV"}, "conduction offset": {"bar": "missed, with a mean error in a change of 0.70 eV, against a bar of 0.35 and 1.42 for predicting no change", "least_change_taken_as_resolved": "0.95 eV"}}}, "known_limit": "Our DFT code often warns that a k-mesh, which is shifted off Γ, lacks the crystal's symmetry. For 107 bulk crystals with that warning, the HSE06 gaps were within 0.1 eV of VASP's. Its effect on the slabs is untested.", "warnings": ["Nothing tests how far the two crystals would react in time, or whether this interface could be grown. Other faces, endings or oxygen contents can give very different values."], "caution": "Some of these results are doubtful; see the notes after them.", "substrate": {"formula": "AgInTe2", "space_group": "I-42d", "lattice_lengths_A": [6.496, 6.496, 12.691], "face": "(001)", "cells_in_the_ending": 1, "outer_planes_before_relaxing": "Te, AgIn at 1.6 Å (the cut goes through a plane of Te₂, and leaves it partly filled, with Te)", "on_the_relaxed_bare_face": "each element's outermost atom lies at a depth of 0.0 Å for Te, 1.8 Å for Ag and 2.1 Å for In", "hse06_gap_eV": 0.8, "r2scan_rvv10_gap_without_spin_orbit_coupling_eV": 0.55, "spin_orbit_coupling_included": true, "bare_ionisation_energy_eV": 5.77, "bare_electron_affinity_eV": 4.97}, "film": {"formula": "Na2HgO2", "space_group": "I4/mmm", "lattice_lengths_A": [3.349, 3.349, 13.312], "face": "(001)", "cells_in_the_ending": 1, "outer_planes_before_relaxing": "Na, O at 0.4 Å, Hg at 2.4 Å", "on_the_relaxed_bare_face": "each element's outermost atom lies at a depth of 0.0 Å for Na, 0.4 Å for O and 2.3 Å for Hg", "note": "The lattice lengths are the unstrained crystal's, and the bare levels the strained film's.", "hse06_gap_eV": 2.79, "r2scan_rvv10_gap_without_spin_orbit_coupling_eV": 1.97, "spin_orbit_coupling_included": true, "bare_ionisation_energy_eV": 4.22, "bare_electron_affinity_eV": 1.43}, "fit": "4 cells of Na₂HgO₂(001) on 1 of AgInTe₂(001), with [100] along [100], in 42.2 Å² and 88 atoms; the film is strained by −3.0% and −3.0% in the plane and +0.8% along its normal", "values": {"valence_offset_eV": 0.32, "conduction_offset_eV": 2.31, "work_of_separation_J_per_m2": 0.23, "shortest_distance_across_A": 2.69, "interface_dipole_eV": -1.23, "alignment": "staggered (type II), with the lower conduction edge in AgInTe₂ and the higher valence edge in Na₂HgO₂"}, "standard_errors": {"valence_offset_eV": 0.2, "conduction_offset_eV": 0.2, "interface_dipole_eV": 0.2}, "definitions": {"valence_offset_eV": "The film's valence edge less the substrate's.", "conduction_offset_eV": "The film's conduction edge less the substrate's.", "work_of_separation_J_per_m2": "The energy to part the interface into two relaxed slabs, with the film still strained.", "shortest_distance_across_A": "The shortest distance between an atom of the substrate and one of the film.", "interface_dipole_eV": "How far joining raises the film's levels against the substrate's, from where a common vacuum level puts them.", "standard_errors": "Rough allowances for tied endings, a field in a slab, charge in r²SCAN's bands or a semimetal's gap on the k-mesh. They aren't statistical, and leave out the method's own error."}, "search": ["the learned potential PET-MAD, with D3's dispersion, relaxed 32 placings, and has a work of separation of 0.30 J/m² for this one", "AgInTe₂ ends, before relaxing and in one cell of its face, in Te, AgIn at 1.6 Å (the cut goes through a plane of Te₂, and leaves it partly filled, with Te)", "Na₂HgO₂ ends, before relaxing and in one cell of its face, in Na, O at 0.4 Å, Hg at 2.4 Å"], "other_endings": [], "bonding": "shortest distance across 2.69 Å (O–Te, the film's atom first); contacts within 1.17 times their covalent radii and 0.7 Å of both atoms' shortest: Na–Te 9.5 per nm² at 3.22–3.38 Å", "structure": {"cell_A": [[6.496, 0.0, 0.0], [0.0, 6.496, 0.0], [0.0, 0.0, 57.6]], "symbols": "Te Ag In Te Te Ag In Te Te Ag In Te Te Ag In Te Te Ag In Te Te Ag In Te Te Ag In Te Na O Hg O Na Na O Hg O Na Na O Hg O Na Na O Hg O Na Na O Hg O Na Na O Hg O Na Na O Hg O Na Na O Hg O Na Na O Hg O Na Na O Hg O Na Na O Hg O Na Na O Hg O Na", "substrate_atoms": 28, "positions_from_the_learned_potential_A": [[4.59, 5.43, 7.1], [4.15, 3.6, 8.96], [5.99, 6.09, 9.26], [1.65, 4.73, 10.41], [4.76, 1.65, 10.72], [3.06, 6.34, 12.16], [0.05, 3.26, 12.19], [4.87, 4.9, 13.76], [1.62, 1.6, 13.76], [0.0, 0.0, 15.34], [3.25, 3.25, 15.34], [4.9, 1.62, 16.93], [1.6, 4.87, 16.93], [0.0, 3.25, 18.52], [3.25, 0.0, 18.52], [1.62, 1.65, 20.1], [4.87, 4.84, 20.1], [3.25, 3.25, 21.69], [0.0, 0.0, 21.69], [1.65, 4.87, 23.28], [4.84, 1.62, 23.28], [3.09, 0.16, 24.89], [0.01, 3.2, 24.82], [4.98, 5.04, 26.32], [1.52, 1.65, 26.63], [0.44, 5.68, 28.09], [2.82, 3.89, 27.67], [2.17, 5.03, 30.02], [3.74, 0.35, 50.5], [5.37, 5.22, 50.16], [2.12, 1.98, 48.16], [2.11, 1.97, 46.18], [3.74, 0.35, 45.8], [2.11, 1.97, 43.87], [3.74, 0.35, 43.48], [3.74, 0.35, 41.48], [3.74, 0.35, 39.48], [2.11, 1.97, 39.09], [3.74, 0.35, 37.14], [5.36, 5.22, 36.78], [2.12, 1.96, 34.8], [2.13, 1.95, 32.82], [3.76, 0.34, 32.35], [0.5, 0.35, 50.5], [2.12, 5.22, 50.16], [5.37, 1.98, 48.16], [5.36, 1.97, 46.18], [0.49, 0.35, 45.8], [5.36, 1.97, 43.87], [0.49, 0.35, 43.48], [0.49, 0.35, 41.48], [0.49, 0.35, 39.48], [5.36, 1.97, 39.09], [0.49, 0.35, 37.15], [2.11, 5.22, 36.79], [5.37, 1.96, 34.77], [5.38, 1.94, 32.79], [0.49, 0.34, 32.36], [3.74, 3.6, 50.5], [5.37, 1.97, 50.16], [2.12, 5.22, 48.16], [2.11, 5.22, 46.18], [3.74, 3.6, 45.8], [2.11, 5.22, 43.87], [3.74, 3.6, 43.48], [3.74, 3.6, 41.48], [3.74, 3.6, 39.48], [2.11, 5.22, 39.09], [3.74, 3.59, 37.14], [5.36, 1.97, 36.76], [2.12, 5.22, 34.8], [2.13, 5.21, 32.81], [3.76, 3.56, 32.4], [0.5, 3.6, 50.5], [2.12, 1.97, 50.16], [5.37, 5.22, 48.16], [5.36, 5.22, 46.18], [0.49, 3.6, 45.8], [5.36, 5.22, 43.87], [0.49, 3.6, 43.48], [0.49, 3.6, 41.48], [0.49, 3.6, 39.48], [5.36, 5.22, 39.09], [0.49, 3.59, 37.14], [2.11, 1.97, 36.79], [5.37, 5.21, 34.79], [5.38, 5.2, 32.81], [0.49, 3.56, 32.35]], "relaxed_positions_A": [[4.59, 5.43, 7.1], [4.15, 3.6, 8.96], [5.99, 6.09, 9.26], [1.65, 4.73, 10.41], [4.76, 1.65, 10.72], [3.06, 6.34, 12.16], [0.05, 3.26, 12.19], [4.87, 4.9, 13.76], [1.62, 1.6, 13.76], [0.0, 0.0, 15.34], [3.25, 3.25, 15.34], [4.9, 1.62, 16.93], [1.6, 4.87, 16.93], [0.0, 3.25, 18.52], [3.25, 0.0, 18.52], [1.62, 1.65, 20.1], [4.87, 4.84, 20.1], [3.25, 3.25, 21.69], [0.0, 0.0, 21.69], [1.65, 4.87, 23.28], [4.84, 1.62, 23.28], [3.15, 0.11, 24.9], [0.02, 3.2, 24.85], [4.96, 4.99, 26.36], [1.55, 1.62, 26.6], [0.48, 5.76, 28.03], [2.77, 3.88, 27.74], [2.13, 5.07, 30.06], [3.75, 0.34, 50.51], [5.37, 5.22, 50.17], [2.12, 1.97, 48.18], [2.12, 1.97, 46.19], [3.74, 0.34, 45.82], [2.12, 1.97, 43.88], [3.74, 0.34, 43.49], [3.74, 0.34, 41.49], [3.74, 0.34, 39.5], [2.12, 1.97, 39.11], [3.74, 0.34, 37.17], [5.36, 5.21, 36.79], [2.12, 1.96, 34.81], [2.12, 1.96, 32.84], [3.77, 0.35, 32.38], [0.5, 0.34, 50.51], [2.13, 5.22, 50.17], [5.37, 1.97, 48.18], [5.36, 1.97, 46.19], [0.49, 0.34, 45.82], [5.36, 1.97, 43.88], [0.49, 0.34, 43.49], [0.49, 0.34, 41.49], [0.49, 0.34, 39.5], [5.36, 1.97, 39.11], [0.49, 0.34, 37.17], [2.12, 5.21, 36.72], [5.37, 1.96, 34.78], [5.37, 1.95, 32.8], [0.48, 0.36, 32.41], [3.75, 3.59, 50.51], [5.37, 1.97, 50.17], [2.12, 5.22, 48.18], [2.12, 5.21, 46.19], [3.74, 3.59, 45.82], [2.12, 5.21, 43.88], [3.74, 3.59, 43.49], [3.74, 3.59, 41.49], [3.74, 3.59, 39.5], [2.12, 5.21, 39.11], [3.74, 3.59, 37.16], [5.36, 1.97, 36.77], [2.12, 5.22, 34.74], [2.12, 5.22, 32.74], [3.77, 3.55, 32.42], [0.5, 3.59, 50.51], [2.13, 1.97, 50.17], [5.37, 5.22, 48.18], [5.36, 5.21, 46.19], [0.49, 3.59, 45.82], [5.36, 5.21, 43.88], [0.49, 3.59, 43.49], [0.49, 3.59, 41.49], [0.49, 3.59, 39.5], [5.36, 5.21, 39.11], [0.49, 3.59, 37.16], [2.12, 1.97, 36.79], [5.37, 5.21, 34.81], [5.37, 5.2, 32.83], [0.48, 3.56, 32.38]], "largest_force_eV_per_A": 0.039}, "notes_on_the_results": {"warnings": ["AgInTe₂'s bare levels, and so the dipole, are those of its partly filled plane, and may be far from a real surface's. So may the line-up, where the crystals hardly bond.", "In r²SCAN's narrower gaps the two crystals' bands overlap, so charge that passes between them may make the offsets too small."]}, "run_times": ["structure search with the learned potential PET-MAD and D3 (88 atoms): 159 s on 16 vCPUs (AMD EPYC).", "r²SCAN+rVV10 potentials and edges of a bulk crystal in our DFT code, 2 runs (5 to 8 atoms): 4 to 6 s each on 16 vCPUs (AMD EPYC).", "HSE06 band edges of a bulk crystal in our DFT code, 2 runs (5 to 8 atoms): 7 to 16 s each on 16 vCPUs (AMD EPYC).", "r²SCAN+rVV10 relaxation of a slab in our DFT code, 3 runs (28 to 88 atoms): 48 to 632 s each on 16 vCPUs (AMD EPYC).", "r²SCAN+rVV10 single point of a slab in our DFT code, 3 runs (28 to 88 atoms): 27 to 153 s each on 16 vCPUs (AMD EPYC, Intel Xeon)."]}